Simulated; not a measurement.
{"series": "Diffusion of In along the Σ3 (112)[1-10] symmetric tilt boundary of metals", "what_changes": "the host", "about": "These values are gathered from the members' own records, and the series may have further members that aren't given here. A pair of members is compared in the methods that have both. The methods disagree on it if two put it in opposite orders, each by more than any stated margin, and it's otherwise too close to tell if one is within that margin. Signs are counted likewise. A percentage is null where the mean size is within the margin. Agreement between methods doesn't show that they're right.", "quantities": [{"quantity": "activation energy in the easiest direction, in eV", "methods_and_checks": ["r²SCAN forms and saddles in the DFT code, from a learned potential's search, with the other methods as single points on those structures, scaled to their own lattices. They're at 0 K, with one defect in a small periodic cell. Each activation energy counts from the lowest state in its own cell, so a boundary that binds the mover can have a higher one than the crystal and still carry more. H, B, C, N and O were made to travel only as interstitials. This sort missed its lab check, of activation energies in metals. Differences between guests in one metal were off by 0.41 eV, or 148% of their measured size. Differences between metals' self-diffusion were off by 0.50 eV, or 54% of their measured size. Most guests' measurements are of the triple product, which includes segregation, and were compared with the route's top over the guest in the perfect crystal. The median of three of our higher-energy boundaries stood for a polycrystal. Each was taken in its easiest direction, though a real polycrystal needs the harder ones too."], "members": [{"member": "Cu (fcc)", "note": "For In as an interstitial, or on a site beside an interstitial Cu atom, at the boundary: in this narrow cell it can travel through its periodic image, by a closed row of displaced atoms or by leaving a part of itself behind, which is no lone defect's route. Such forms, and the hops whose proposed paths do so, were set aside. ", "r²SCAN": 1.06, "PBEsol": 1.15, "RPBE": 0.92}, {"member": "Mo (bcc)", "r²SCAN": 3.66, "PBEsol": 3.53, "RPBE": 3.29}], "agreement": {"margin": 0.05, "all methods": {"on_each_member's_sign": {"agree": 2, "disagree": 0}, "on_each_pair's_order": {"agree": 1, "disagree": 0}}, "PBEsol against r²SCAN": {"on_each_member's_sign": {"agree": 2, "disagree": 0}, "on_each_pair's_order": {"agree": 1, "disagree": 0}, "mean_difference": -0.02, "mean_absolute_difference_as_percent_of_the_mean_size": 4.7, "mean_absolute_difference_in_changes_between_members_as_percent_of_their_mean_size": 8.5}, "RPBE against r²SCAN": {"on_each_member's_sign": {"agree": 2, "disagree": 0}, "on_each_pair's_order": {"agree": 1, "disagree": 0}, "mean_difference": -0.255, "mean_absolute_difference_as_percent_of_the_mean_size": 10.8, "mean_absolute_difference_in_changes_between_members_as_percent_of_their_mean_size": 8.8}}}, {"quantity": "segregation energy of the lowest state, in eV (negative where it's bound)", "methods_and_checks": ["r²SCAN forms and saddles in the DFT code, from a learned potential's search, with the other methods as single points on those structures, scaled to their own lattices. They're at 0 K, with one defect in a small periodic cell. Each activation energy counts from the lowest state in its own cell, so a boundary that binds the mover can have a higher one than the crystal and still carry more. H, B, C, N and O were made to travel only as interstitials. This sort missed its lab check, of activation energies in metals. Differences between guests in one metal were off by 0.41 eV, or 148% of their measured size. Differences between metals' self-diffusion were off by 0.50 eV, or 54% of their measured size. Most guests' measurements are of the triple product, which includes segregation, and were compared with the route's top over the guest in the perfect crystal. The median of three of our higher-energy boundaries stood for a polycrystal. Each was taken in its easiest direction, though a real polycrystal needs the harder ones too."], "members": [{"member": "Cu (fcc)", "note": "For In as an interstitial, or on a site beside an interstitial Cu atom, at the boundary: in this narrow cell it can travel through its periodic image, by a closed row of displaced atoms or by leaving a part of itself behind, which is no lone defect's route. Such forms, and the hops whose proposed paths do so, were set aside. ", "r²SCAN": -0.37, "PBEsol": -0.36, "RPBE": -0.31}, {"member": "Mo (bcc)", "r²SCAN": -0.23, "PBEsol": -0.2, "RPBE": -0.21}], "agreement": {"margin": 0.05, "all methods": {"on_each_member's_sign": {"agree": 2, "disagree": 0}, "on_each_pair's_order": {"agree": 1, "disagree": 0}}, "PBEsol against r²SCAN": {"on_each_member's_sign": {"agree": 2, "disagree": 0}, "on_each_pair's_order": {"agree": 1, "disagree": 0}, "mean_difference": 0.02, "mean_absolute_difference_as_percent_of_the_mean_size": 6.7, "mean_absolute_difference_in_changes_between_members_as_percent_of_their_mean_size": 14.3}, "RPBE against r²SCAN": {"on_each_member's_sign": {"agree": 2, "disagree": 0}, "on_each_pair's_order": {"agree": 1, "disagree": 0}, "mean_difference": 0.04, "mean_absolute_difference_as_percent_of_the_mean_size": 13.3, "mean_absolute_difference_in_changes_between_members_as_percent_of_their_mean_size": 28.6}}}, {"quantity": "activation energy in the easiest direction less the perfect crystal's, in eV", "methods_and_checks": ["r²SCAN forms and saddles in the DFT code, from a learned potential's search, with the other methods as single points on those structures, scaled to their own lattices. They're at 0 K, with one defect in a small periodic cell. Each activation energy counts from the lowest state in its own cell, so a boundary that binds the mover can have a higher one than the crystal and still carry more. H, B, C, N and O were made to travel only as interstitials. This sort missed its lab check, of activation energies in metals. Differences between guests in one metal were off by 0.41 eV, or 148% of their measured size. Differences between metals' self-diffusion were off by 0.50 eV, or 54% of their measured size. Most guests' measurements are of the triple product, which includes segregation, and were compared with the route's top over the guest in the perfect crystal. The median of three of our higher-energy boundaries stood for a polycrystal. Each was taken in its easiest direction, though a real polycrystal needs the harder ones too."], "members": [{"member": "Cu (fcc)", "note": "For In as an interstitial, or on a site beside an interstitial Cu atom, at the boundary: in this narrow cell it can travel through its periodic image, by a closed row of displaced atoms or by leaving a part of itself behind, which is no lone defect's route. Such forms, and the hops whose proposed paths do so, were set aside. ", "r²SCAN": -0.63, "PBEsol": -0.64, "RPBE": -0.55}, {"member": "Mo (bcc)", "r²SCAN": -0.45, "PBEsol": -0.41, "RPBE": -0.37}], "agreement": {"margin": 0.05, "all methods": {"on_each_member's_sign": {"agree": 2, "disagree": 0}, "on_each_pair's_order": {"agree": 1, "disagree": 0}}, "PBEsol against r²SCAN": {"on_each_member's_sign": {"agree": 2, "disagree": 0}, "on_each_pair's_order": {"agree": 1, "disagree": 0}, "mean_difference": 0.015, "mean_absolute_difference_as_percent_of_the_mean_size": 4.6, "mean_absolute_difference_in_changes_between_members_as_percent_of_their_mean_size": 27.8}, "RPBE against r²SCAN": {"on_each_member's_sign": {"agree": 2, "disagree": 0}, "on_each_pair's_order": {"agree": 1, "disagree": 0}, "mean_difference": 0.08, "mean_absolute_difference_as_percent_of_the_mean_size": 14.8, "mean_absolute_difference_in_changes_between_members_as_percent_of_their_mean_size": 0.0}}}, {"quantity": "activation energy of that mover's dilute flux in the easiest direction less the perfect crystal's, in eV (with the segregation energy counted)", "methods_and_checks": ["r²SCAN forms and saddles in the DFT code, from a learned potential's search, with the other methods as single points on those structures, scaled to their own lattices. They're at 0 K, with one defect in a small periodic cell. Each activation energy counts from the lowest state in its own cell, so a boundary that binds the mover can have a higher one than the crystal and still carry more. H, B, C, N and O were made to travel only as interstitials. This sort missed its lab check, of activation energies in metals. Differences between guests in one metal were off by 0.41 eV, or 148% of their measured size. Differences between metals' self-diffusion were off by 0.50 eV, or 54% of their measured size. Most guests' measurements are of the triple product, which includes segregation, and were compared with the route's top over the guest in the perfect crystal. The median of three of our higher-energy boundaries stood for a polycrystal. Each was taken in its easiest direction, though a real polycrystal needs the harder ones too."], "members": [{"member": "Cu (fcc)", "note": "For In as an interstitial, or on a site beside an interstitial Cu atom, at the boundary: in this narrow cell it can travel through its periodic image, by a closed row of displaced atoms or by leaving a part of itself behind, which is no lone defect's route. Such forms, and the hops whose proposed paths do so, were set aside. ", "r²SCAN": -1.0, "PBEsol": -1.01, "RPBE": -0.86}, {"member": "Mo (bcc)", "r²SCAN": -0.67, "PBEsol": -0.61, "RPBE": -0.58}], "agreement": {"margin": 0.05, "all methods": {"on_each_member's_sign": {"agree": 2, "disagree": 0}, "on_each_pair's_order": {"agree": 1, "disagree": 0}}, "PBEsol against r²SCAN": {"on_each_member's_sign": {"agree": 2, "disagree": 0}, "on_each_pair's_order": {"agree": 1, "disagree": 0}, "mean_difference": 0.025, "mean_absolute_difference_as_percent_of_the_mean_size": 4.2, "mean_absolute_difference_in_changes_between_members_as_percent_of_their_mean_size": 21.2}, "RPBE against r²SCAN": {"on_each_member's_sign": {"agree": 2, "disagree": 0}, "on_each_pair's_order": {"agree": 1, "disagree": 0}, "mean_difference": 0.115, "mean_absolute_difference_as_percent_of_the_mean_size": 13.8, "mean_absolute_difference_in_changes_between_members_as_percent_of_their_mean_size": 15.2}}}]}